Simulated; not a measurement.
{"series": "Substitutes for Co, and its vacancy, at the prismatic ⟨a⟩ edge dislocation in Co", "what_changes": "the defect", "about": "These values are gathered from the members' own records, and the series may have further members that aren't given here. A pair of members is compared in the methods that have both. The methods disagree on it if two put it in opposite orders, each by more than any stated margin, and it's otherwise too close to tell if one is within that margin. Signs are counted likewise. A percentage is null where the mean size is within the margin. Agreement between methods doesn't show that they're right.", "quantities": [{"quantity": "the binding energy at the best place found, in eV (positive for attraction)", "methods_and_checks": ["Plane-wave PAW DFT, on periodic arrays of dislocations 1 to 4 nm apart. PBEsol relaxed the structures, or RPBE those of Fe, Co and Ni, and the other methods are single points. This kind of calculation narrowly missed its check against measurements. r²SCAN gave 9 of 13 bindings within a factor of 1.5 (median error 18%), while H in Al, N in Fe, O in Ta and Ag in Al were 36 to 70% too weak. Differences between like cases had 13 of 16 signs right, but a median error of 53%, where 50% was allowed. That covers only the hosts Al, Fe, Ni, Cu, Ag, Ta and W."], "members": [{"member": "vacancy", "note": "Its record lists doubts."}, {"member": "Mg", "note": "Its record lists doubts."}, {"member": "Si", "note": "Its record lists doubts.", "r²SCAN": 0.3}, {"member": "P", "note": "Its record lists doubts."}, {"member": "S", "note": "Its record lists doubts."}, {"member": "Ar", "note": "Its record lists doubts."}, {"member": "Sc", "note": "Its record lists doubts."}, {"member": "Ti", "note": "Its record lists doubts.", "RPBE": 0.9}, {"member": "V", "note": "Its record lists doubts.", "RPBE": 0.3}, {"member": "Cr", "note": "Its record lists doubts.", "r²SCAN": 0.7}, {"member": "Mn", "note": "Its record lists doubts.", "r²SCAN": 1.0}, {"member": "Fe", "note": "Its record lists doubts."}, {"member": "Ni", "note": "Its record lists doubts.", "RPBE": 0.04, "r²SCAN": -0.03}, {"member": "Cu", "note": "Its record lists doubts."}, {"member": "Zn", "note": "Its record lists doubts."}, {"member": "Ga", "note": "Its record lists doubts."}, {"member": "Ge", "note": "Its record lists doubts."}, {"member": "Y", "note": "Its record lists doubts."}, {"member": "Zr", "note": "Its record lists doubts."}, {"member": "Nb", "note": "Its record lists doubts."}, {"member": "Mo", "note": "Its record lists doubts."}, {"member": "Ru", "note": "Its record lists doubts."}, {"member": "Rh", "note": "Its record lists doubts."}, {"member": "Pd", "note": "Its record lists doubts.", "r²SCAN": 1.0}, {"member": "Ag", "note": "Its record lists doubts."}, {"member": "In", "note": "Its record lists doubts."}, {"member": "Sn", "note": "Its record lists doubts."}, {"member": "Sb", "note": "Its record lists doubts."}, {"member": "Hf", "note": "Its record lists doubts."}, {"member": "Ta", "note": "Its record lists doubts."}, {"member": "W", "note": "Its record lists doubts."}, {"member": "Re", "note": "Its record lists doubts.", "RPBE": 0.13}, {"member": "Os", "note": "Its record lists doubts.", "r²SCAN": 0.3}, {"member": "Ir", "note": "Its record lists doubts."}, {"member": "Pt", "note": "Its record lists doubts."}, {"member": "Au", "note": "Its record lists doubts."}, {"member": "Bi", "note": "Its record lists doubts."}]}]}